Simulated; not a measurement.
{"formula": "FrAgMgS2", "space_group": "Cmme", "property": "band gap", "method": {"name": "HSE06, without phonons or spin–orbit coupling, but for the values that name the coupling", "program": "dft", "known_error": "In our tests on 80 compounds of Cu or Ag, HSE06 missed the measured gap by 0.35 eV on average, and was usually too narrow."}, "notes": ["The change that spin–orbit coupling makes to the gap is from HSE06 made self-consistent with it.", "Coordinates of k are in the reciprocal axes of the conventional cell.", "The remaining notes are on the crystal's structure and ground state.", "Nearly all the compounds of Fr from which the hull is built are copies of like elements' compounds, so a missing competing phase is likelier than usual."], "values": {"band_gap_eV": 3.25, "gap_type": "direct", "valence_top_at": "Γ", "conduction_bottom_at": "Γ", "least_direct_gap_eV": 3.25, "band_gap_with_spin_orbit_eV": 3.24, "least_direct_gap_with_spin_orbit_eV": 3.24}, "structure": {"cell": {"a": 6.197, "b": 14.22, "c": 6.232}, "sites": [["Fr", "4g", 0, 0.25, 0.2273], ["Ag", "4c", 0, 0, 0], ["Mg", "4b", 0.25, 0, 0.5], ["S", "8m", 0, 0.1023, 0.6997]], "relaxed_in": "r²SCAN+rVV10", "starting_structure": "a guess, made by putting other elements into another crystal's structure, with its cell estimated from like compounds, by learned potentials and a fit to DFT's volumes"}, "ground_state": {"method": "r²SCAN+rVV10", "program": "dft", "energy_above_hull_meV_per_atom": 0, "band_gap_eV": 2.7, "band_gap_with_spin_orbit_eV": 2.69, "magnetic_order": "none"}, "notes_on_the_results": {"notes": ["The valence bands are as high at the zone-boundary point k = (0, 1, 0), to within 0.01 eV."]}, "run_times": {"this_property": ["HSE06 single point with band energies, 2 runs (10 atoms, bands at 1 k-point): 16 s (3×3×3 k-mesh) and 20 s (36 k-points) on 16 vCPUs.", "HSE06+SOC single point with band energies (10 atoms, 3×3×3 k-mesh, bands at 1 k-point): 3.3 min on 32 vCPUs (AMD EPYC).", "Together these used 1.9 vCPU-hours."]}}